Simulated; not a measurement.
{"series": "Core-level shifts of Ga in Hf₀.₅Zr₀.₅O₂ in hafnia's polar orthorhombic form, with Hf and Zr in alternate (001) planes", "what_changes": "its site, its partner and the charge", "about": "These values are gathered from the members' own records, and the series may have further members that aren't given here. A pair of members is compared in the methods that have both. The methods disagree on it if two put it in opposite orders, each by more than any stated margin, and it's otherwise too close to tell if one is within that margin. Signs are counted likewise. A percentage is null where the mean size is within the margin. Agreement between methods doesn't show that they're right.", "quantities": [{"quantity": "its Ga 2p shift, against the line of Ga_Hf(-1) in the same crystal, in eV", "methods_and_checks": ["Each is a ΔSCF shift in VASP, with a whole core hole, on r²SCAN's structure in a cell of 144 sites, and is positive for a higher binding energy. A small v is a vacancy. This method missed its lab check: r²SCAN's shifts of hosts' atoms were a mean 56% off those measured for the same bonds at surfaces, at interfaces and in films, mostly too large at charged defects and too small at neutral ones, and its shifts of guests were 89% off. That of Si–H in silicon had the wrong sign, and no metal's line was checked."], "members": [{"member": "Al_Hf–Ga_Hf(-2)", "note": "The Ga has 6 O at 1.94 to 2.28 Å.", "r²SCAN": -0.18, "HSE06": -0.19, "PBEsol": -0.16}, {"member": "Al_Zr–Ga_Hf(-2)", "note": "The Ga has 5 O at 1.90 to 2.13 Å.", "r²SCAN": -0.08, "HSE06": -0.07, "PBEsol": -0.06}, {"member": "C_O–Ga_Hf(+1)", "note": "The Ga has 4 O at 1.86 to 2.05 Å and 1 C at 1.93 Å. The empty site of O is of kind 1 of 4, which has 2 Hf at 2.12 to 2.24 Å and 2 Zr at 2.15 to 2.26 Å in the perfect crystal.", "r²SCAN": -0.42, "HSE06": -0.46, "PBEsol": -0.34}, {"member": "C_O–Ga_Hf(+3)", "note": "The Ga has 4 O at 1.83 to 2.16 Å and 1 C at 1.94 Å. The empty site of O is of kind 4 of 4, which has 2 Zr at 2.04 to 2.16 Å and 1 Hf at 2.13 Å in the perfect crystal.", "r²SCAN": 0.03, "HSE06": 0.02, "PBEsol": 0.08}, {"member": "C_O–Ga_Hf(-3)", "note": "The Ga has 1 C at 1.94 Å and 4 O at 1.94 to 2.44 Å. The site of O that holds C is of kind 1 of 4, which has 2 Hf at 2.12 to 2.24 Å and 2 Zr at 2.15 to 2.26 Å in the perfect crystal.", "r²SCAN": -1.05, "HSE06": -1.13, "PBEsol": -0.96}, {"member": "F_O–Ga_Hf(0)", "note": "The Ga has 6 O at 1.91 to 2.44 Å and 1 F at 2.42 Å. The site of O that holds F is of kind 3 of 4, which has 2 Hf at 2.04 to 2.13 Å and 1 Zr at 2.17 Å in the perfect crystal.", "r²SCAN": 0.31, "HSE06": 0.31, "PBEsol": 0.3}, {"member": "Ga_Hf–Ga_Hf(-2), its first Ga", "note": "The Ga has 6 O at 1.94 to 2.28 Å.", "r²SCAN": -0.19, "HSE06": -0.2, "PBEsol": -0.17}, {"member": "Ga_Hf–Ga_Hf(-2), its second Ga", "note": "The Ga has 6 O at 1.92 to 2.26 Å.", "r²SCAN": -0.43, "HSE06": -0.45, "PBEsol": -0.39}, {"member": "Ga_Hf–H_i(-2)", "note": "The Ga has 6 O at 1.97 to 2.29 Å.", "r²SCAN": -0.08, "HSE06": -0.08, "PBEsol": -0.08}, {"member": "Ga_Hf–H_i(0)", "note": "The Ga has 6 O at 1.95 to 2.07 Å.", "r²SCAN": 0.17, "HSE06": 0.17, "PBEsol": 0.16}, {"member": "Ga_Hf–La_Hf(-2)", "note": "The Ga has 5 O at 1.91 to 2.29 Å.", "r²SCAN": -0.07, "HSE06": -0.08, "PBEsol": -0.06}, {"member": "Ga_Hf–La_Zr(-2)", "note": "The Ga has 6 O at 1.88 to 2.44 Å.", "r²SCAN": -0.2, "HSE06": -0.24, "PBEsol": -0.18}, {"member": "Ga_Hf–N_O(+2)", "note": "The Ga has 4 O at 1.85 to 2.02 Å and 1 N at 1.96 Å. The empty site of O is of kind 1 of 4, which has 2 Hf at 2.12 to 2.24 Å and 2 Zr at 2.15 to 2.26 Å in the perfect crystal.", "r²SCAN": 0.28, "HSE06": 0.27, "PBEsol": 0.31}, {"member": "Ga_Hf–N_O(-2)", "note": "The Ga has 4 O at 1.94 to 2.30 Å and 1 N at 1.95 Å. The site of O that holds N is of kind 1 of 4, which has 2 Hf at 2.12 to 2.24 Å and 2 Zr at 2.15 to 2.26 Å in the perfect crystal.", "r²SCAN": -0.42, "HSE06": -0.45, "PBEsol": -0.38}, {"member": "Ga_Hf–Si_Hf(-1)", "note": "The Ga has 6 O at 1.93 to 2.07 Å.", "r²SCAN": -0.03, "HSE06": -0.03, "PBEsol": -0.02}, {"member": "Ga_Hf–Sr_Hf(-3)", "note": "The Ga has 5 O at 1.89 to 2.28 Å.", "r²SCAN": -0.25, "HSE06": -0.27, "PBEsol": -0.22}, {"member": "Ga_Hf–Ta_Hf(-2)", "note": "The Ga has 5 O at 1.99 to 2.47 Å.", "r²SCAN": -1.84, "HSE06": -2.0, "PBEsol": -1.66}, {"member": "Ga_Hf–Ta_Hf(0)", "note": "The Ga has 6 O at 1.94 to 2.26 Å.", "r²SCAN": 0.07, "HSE06": 0.07, "PBEsol": 0.08}, {"member": "Ga_Hf–Ti_Hf(-1)", "note": "The Ga has 6 O at 1.91 to 2.35 Å.", "r²SCAN": 0.11, "HSE06": 0.1, "PBEsol": 0.11}, {"member": "Ga_Hf–W_Hf(+1)", "note": "The Ga has 6 O at 1.94 to 2.26 Å.", "r²SCAN": 0.14, "HSE06": 0.14, "PBEsol": 0.15}, {"member": "Ga_Hf–Y_Zr(0)", "note": "The Ga has 6 O at 1.87 to 2.30 Å.", "r²SCAN": 0.31, "HSE06": 0.31, "PBEsol": 0.3}, {"member": "Ga_Hf–v_O(+1)", "note": "The Ga has 6 O at 1.89 to 2.46 Å. The empty site of O is of kind 3 of 4, which has 2 Hf at 2.04 to 2.14 Å and 1 Zr at 2.17 Å in the perfect crystal.", "r²SCAN": 0.27, "HSE06": 0.27, "PBEsol": 0.29}, {"member": "Ga_Hf–v_O(-1)", "note": "The Ga has 3 O at 2.00 to 2.28 Å. The empty site of O is of kind 3 of 4, which has 2 Hf at 2.04 to 2.14 Å and 1 Zr at 2.17 Å in the perfect crystal.", "r²SCAN": -0.53, "HSE06": -0.56, "PBEsol": -0.46}, {"member": "Ga_Hf–v_O(-3)", "note": "The Ga has 2 O at 1.99 to 2.05 Å, 1 Hf at 2.81 Å and 1 Zr at 2.90 Å. The empty site of O is of kind 3 of 4, which has 2 Hf at 2.04 to 2.14 Å and 1 Zr at 2.17 Å in the perfect crystal.", "r²SCAN": -1.67, "HSE06": -1.75, "PBEsol": -1.43}], "agreement": {"margin": 0.1, "all methods": {"on_each_member's_sign": {"agree": 17, "disagree": 0, "too_close_to_tell": 7}, "on_each_pair's_order": {"agree": 230, "disagree": 0, "too_close_to_tell": 46}}, "HSE06 against r²SCAN": {"on_each_member's_sign": {"agree": 17, "disagree": 0, "too_close_to_tell": 7}, "on_each_pair's_order": {"agree": 236, "disagree": 0, "too_close_to_tell": 40}, "mean_difference": -0.0229, "mean_absolute_difference_as_percent_of_the_mean_size": 6.2, "mean_absolute_difference_in_changes_between_members_as_percent_of_their_mean_size": 6.0}, "PBEsol against r²SCAN": {"on_each_member's_sign": {"agree": 18, "disagree": 0, "too_close_to_tell": 6}, "on_each_pair's_order": {"agree": 234, "disagree": 0, "too_close_to_tell": 42}, "mean_difference": 0.04, "mean_absolute_difference_as_percent_of_the_mean_size": 11.2, "mean_absolute_difference_in_changes_between_members_as_percent_of_their_mean_size": 9.7}}}]}